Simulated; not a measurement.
{"series": "Adsorption of the dimethylaminosilanes on hydroxylated monoclinic HfO₂(001), with 7.6 bridging OH per nm²", "what_changes": "the number of amino groups", "about": "These values are gathered from the members' own records, and the series may have further members that aren't given here. A pair of members is compared in the methods that have both. The methods disagree on it if two put it in opposite orders, each by more than any stated margin, and it's otherwise too close to tell if one is within that margin. Signs are counted likewise. A percentage is null where the mean size is within the margin. Agreement between methods doesn't show that they're right.", "quantities": [{"quantity": "adsorption energy, in eV", "methods_and_checks": ["Plane-wave PAW DFT, with one adsorbate in a periodic slab's cell. A learned potential proposed the poses, r²SCAN+rVV10 relaxed the best, and the other functionals took its lowest structure, which they relaxed again on metals and left as it was elsewhere, so another form may be lower in them. Each value is for the lowest structure found in which the adsorbate stays whole, counted from the clean slab and the free adsorbate, and is negative for binding. A member that reacted in every start, or in effect in its lowest structure, is missing. Reactions weren't searched for and no barrier was calculated, so a member with no remark on a lower product may be only metastable too. Members can also differ in their cell, as each one's coverage shows, and unlike surfaces in their slab's thickness and in how fully they're ended."], "members": [{"member": "SiH4", "note": "0.9 per nm²; no bond to the surface; its class is unchecked against measurements", "r²SCAN+rVV10": -0.34, "rev-vdW-DF2": -0.27, "RPBE-D3": -0.32, "HSE06-D3": -0.4, "ωB97M-V": -0.37}, {"member": "SiH3(NMe2)", "note": "0.9 per nm²; N bonded to the surface's Hf at 2.32 Å, with 1 Si–N bond much stretched; its class is unchecked against measurements; its own record has a doubt", "r²SCAN+rVV10": -1.01, "rev-vdW-DF2": -0.67, "RPBE-D3": -0.55, "HSE06-D3": -1.09, "ωB97M-V": -1.06}, {"member": "SiH(NMe2)3", "note": "0.9 per nm²; H bonded to the surface's Hf at 2.31 Å, hydrogen-bonded; its class is unchecked against measurements", "r²SCAN+rVV10": -1.11, "rev-vdW-DF2": -0.92, "RPBE-D3": -0.98, "HSE06-D3": -1.22, "ωB97M-V": -1.16}], "agreement": {"margin": 0.05, "all methods": {"on_each_member's_sign": {"agree": 3, "disagree": 0}, "on_each_pair's_order": {"agree": 3, "disagree": 0}}, "rev-vdW-DF2 against r²SCAN+rVV10": {"on_each_member's_sign": {"agree": 3, "disagree": 0}, "on_each_pair's_order": {"agree": 3, "disagree": 0}, "mean_difference": 0.2, "mean_absolute_difference_as_percent_of_the_mean_size": 24.4, "mean_absolute_difference_in_changes_between_members_as_percent_of_their_mean_size": 35.1}, "RPBE-D3 against r²SCAN+rVV10": {"on_each_member's_sign": {"agree": 3, "disagree": 0}, "on_each_pair's_order": {"agree": 3, "disagree": 0}, "mean_difference": 0.203, "mean_absolute_difference_as_percent_of_the_mean_size": 24.8, "mean_absolute_difference_in_changes_between_members_as_percent_of_their_mean_size": 57.1}, "HSE06-D3 against r²SCAN+rVV10": {"on_each_member's_sign": {"agree": 3, "disagree": 0}, "on_each_pair's_order": {"agree": 3, "disagree": 0}, "mean_difference": -0.0833, "mean_absolute_difference_as_percent_of_the_mean_size": 10.2, "mean_absolute_difference_in_changes_between_members_as_percent_of_their_mean_size": 6.5}, "ωB97M-V against r²SCAN+rVV10": {"on_each_member's_sign": {"agree": 3, "disagree": 0}, "on_each_pair's_order": {"agree": 3, "disagree": 0}, "mean_difference": -0.0433, "mean_absolute_difference_as_percent_of_the_mean_size": 5.3, "mean_absolute_difference_in_changes_between_members_as_percent_of_their_mean_size": 2.6}}}]}